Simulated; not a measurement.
{"property": "local vibrational modes of a defect", "host": "wurtzite AlN", "formula": "AlN", "defect": "an interstitial H paired with an interstitial N", "symbol": "H_i–N_i", "charge": "+1", "space_group_of_the_host": "P6_3mc", "series": ["Local modes of an interstitial H paired with another defect, in wurtzite AlN", "Local modes of H_i–N_i in wurtzite AlN, by charge", "Local modes of H_i–N_i(+1) across hosts"], "method": "Every value is calculated by DFT, and not measured, in the plane-wave PAW program VASP 6.6.1, and is in the meta-GGA r²SCAN unless it's under another method's name. The cell has 72 sites, on the lattice of r²SCAN in our DFT code, with one mean-value k-point, a cutoff of 500 eV and the PAW files Al, H_GW and N_GW_new. Its charge has a uniform background, and its forces no correction for that. Each run began with a rough one in PBEsol, from neutral atoms, whose mismatch in charge can set off a BRMIX warning there. The form and spin that it starts from were the lowest at this charge in HSE06, in a search of many sites, shapes and spins in our DFT code, on an earlier build, in which this charge is stable for some Fermi levels. That leaves out states whose carrier spreads into the host's bands. Such a search misses a lower form in about 4% of cases. r²SCAN relaxed that start, and moved each light atom (H#1 and N#2) by ±0.02 Å along three axes. The other force constants began as the perfect supercell's in r²SCAN, with guessed springs for new bonds. Those that a local mode needs were then calculated, by further moves along it, until at least 95% of it lay along calculated moves. That analysis is by our own code. To compare methods, the screened hybrid HSE06 and the GGAs PBEsol and RPBE were each set to relax the defect in that cell, and to move it there along the highest of those modes, up to three (only the highest of a degenerate set), allowing for a small change in their shape. All keep that one lattice. Each method's own would change its values. A stretch's anharmonic levels solve Schrödinger's equation on r²SCAN's curve along that mode alone. That leaves out its coupling to bends, rotation and the neighbours' own motion, which matters most for H between two atoms or in a strong hydrogen bond. There is no dispersion term, spin–orbit coupling, temperature or zero-point expansion of the lattice.", "lab_check": "For modes of H, r²SCAN passed a check against 43 measured lines, mostly stretches, in Si, Ge, III–V and II–VI compounds and oxides. Taking the anharmonic fundamental where one is given, it was 3.3% off on average and 12% at worst, and its changes between defects in one host were 15% off, with the right sign in all 61 that were over 3%. Ten of those stretches have only a harmonic value, which was 5% too high on average. With the same anharmonic shifts, HSE06 was about 4% off (mostly too high), PBEsol 6% (mostly too low) and RPBE 3%. For modes of heavier atoms, r²SCAN passed a check against 45 measured lines in semiconductors, with none in an oxide. It found no mode for one. Its harmonic values of the rest were 2.0% off on average and 9% at worst, and its changes between defects in one host were 8% off, with the right sign in 269 of the 270 that were over 3%. HSE06 was about 2% off, and PBEsol and RPBE 3 to 4% too low. Over both H and heavier atoms, 45 isotope shifts were 4.6% off. Most of the measured lines were read in abstracts, reviews and tables, and no mode in a gap of the host's bands was among them.", "known_error": "In 95 defects in oxides, nitrides and other crystals with wide gaps, a cell of about twice this size changed local modes by 0.5% on average and 2.6% at most, but for one that relaxed otherwise. A 2×2×2 k-mesh changed those of about 120 defects by 0.2% on average and 3% at most. Harder PAW files at 950 eV changed 115 defects' modes by 0.5% on average and 7% at most. Moving every atom changed three defects' by at most 0.2%. A mode near a band's edge can count as local in one cell and not in another, and one can be missed if it's weakly localised, above all in a gap, or if it lies mostly on a displaced neighbour. Under 1,000 cm⁻¹ HSE06's values, which come from its forces, are now and then rough. ", "definitions": "A local mode here lies outside the perfect crystal's phonon bands (over 1% above their top, or in a gap and 2.5% clear of them), and has at least 30% of its kinetic energy on the light atoms and their neighbours. The defect's other atoms may have modes of their own, which are given apart, and only where they were calculated and lie over 2% above the bands. The point group is that of the atoms within about 3 Å of the defect, to 0.05 Å. Modes that it makes degenerate are given as one, at their mean, since the cell's shape and its k-points can split them, and can lower the point group too. Wavenumbers are harmonic unless they're called anharmonic, and are for each element's commonest isotope. Whether a mode shows in infrared absorption or Raman scattering isn't calculated. A light atom's force constants and own wavenumbers are with every other atom held, along its three principal axes, and aren't lines of a spectrum. Its quartiles are those of the wavenumbers among which its kinetic energy along that axis is shared once all atoms move. Inside the host's bands these are rough, since they rest mostly on the perfect crystal's force constants, and are no sharp lines. A small v is a vacancy.", "structure_in_r²SCAN": {"shape": "One H lies between the sites, with 1 N at 1.03 Å. One N lies 0.71 Å from a 4-fold site of N, with 1 H at 1.03 Å, 1 N at 1.35 Å and 2 Al at 1.90 to 1.91 Å. Those two atoms are 1.03 Å apart. Of the host's other atoms, these have drawn apart: Al–N from 1.90 to 2.74 Å and N–Al from 1.89 to 2.64 Å.", "point_group": "C1", "atoms_Å": {"H#1": "0.000 0.000 0.000", "N#2": "1.017 -0.129 0.120", "N#3": "1.188 -1.192 0.940", "Al#4": "1.237 1.433 1.173", "Al#5": "1.237 -0.577 -1.725", "N#6": "-1.852 -0.674 0.570"}, "largest_force_left_eV/Å": 0.005}, "electrons_in_r²SCAN": {"net_spin_μB": 1, "moments_in_the_atoms'_spheres_μB": {"N#2": 0.15, "N#3": 0.48}, "least_gap_within_one_spin_at_the_k_point_eV": 2.28, "energies_of_other_net_spins_above_it_unrelaxed_eV": {"3 μB": 5.69}}, "top_of_the_host's_phonon_bands_in_r²SCAN": "898 cm⁻¹, from the force constants of a perfect cell of 160 sites. Those lack the long-range field of the longest longitudinal optical waves, which may lie higher, or in a gap. Without that field a gap among the optical bands can also close, and a mode in it then isn't listed.", "local_modes": [{"r²SCAN_wavenumber_cm⁻¹": 3171, "degeneracy": 1, "lies": "253% above the host's phonon bands", "motion": "It mainly stretches N#2–H#1.", "shares_of_its_kinetic_energy": {"H#1": 0.94, "N#2": 0.06}, "moves_for_a_longest_of_1": {"H#1": "-0.99 0.13 -0.12", "N#2": "0.07 -0.01 0.01"}, "changes_of_bonds_with_those_moves": {"H#1–N#2": 1.07}, "direction_of_H#1's_move": "83° from the c axis", "isotopes_in_r²SCAN": [{"change": "D in place of H at H#1", "wavenumber_cm⁻¹": 2312, "shift_cm⁻¹": -858.7, "ratio_of_H's_to_D's": 1.371}, {"change": "¹⁵N in place of ¹⁴N at N#2", "wavenumber_cm⁻¹": 3164, "shift_cm⁻¹": -6.4}], "anharmonic_in_r²SCAN": {"fundamental_cm⁻¹": 2982, "change_from_the_harmonic_%": -6.0, "first_overtone_cm⁻¹": 5771, "fundamental_with_D_cm⁻¹": 2212, "ratio_of_H's_to_D's": 1.348, "change_in_N#2–H#1_in_Å_and_energy_in_eV": ["-0.271 2.571", "-0.135 0.442", "0.000 0.000", "0.135 0.234", "0.271 0.702", "0.406 1.203", "0.541 1.663"]}, "by_method_cm⁻¹": {"r²SCAN": 3171, "HSE06": 3228, "PBEsol": 2989, "RPBE": 3075}, "methods'_range_as_%_of_their_mean": 7.7}, {"r²SCAN_wavenumber_cm⁻¹": 1554, "degeneracy": 1, "lies": "73% above the host's phonon bands", "motion": "H#1 moves across its bond to N#2: a bend, or wag.", "shares_of_its_kinetic_energy": {"H#1": 0.88, "N#3": 0.07, "N#2": 0.04}, "moves_for_a_longest_of_1": {"H#1": "0.12 0.76 -0.63", "N#2": "-0.06 -0.02 0.01", "N#3": "0.06 -0.03 0.03"}, "direction_of_H#1's_move": "51° from the c axis", "isotopes_in_r²SCAN": [{"change": "D in place of H at H#1", "wavenumber_cm⁻¹": 1160, "shift_cm⁻¹": -393.4, "ratio_of_H's_to_D's": 1.339}, {"change": "¹⁵N in place of ¹⁴N at N#2", "wavenumber_cm⁻¹": 1551, "shift_cm⁻¹": -2.3}, {"change": "¹⁵N in place of ¹⁴N at N#3", "wavenumber_cm⁻¹": 1550, "shift_cm⁻¹": -3.4}], "by_method_cm⁻¹": {"r²SCAN": 1554, "HSE06": 1563, "PBEsol": 1476, "RPBE": 1500}, "methods'_range_as_%_of_their_mean": 5.7}, {"r²SCAN_wavenumber_cm⁻¹": 1263, "degeneracy": 1, "lies": "41% above the host's phonon bands", "motion": "It mainly stretches N#3–N#2.", "shares_of_its_kinetic_energy": {"N#2": 0.52, "N#3": 0.46}, "moves_for_a_longest_of_1": {"H#1": "-0.23 -0.50 0.05", "N#2": "-0.07 0.80 -0.60", "N#3": "0.12 -0.75 0.57"}, "changes_of_bonds_with_those_moves": {"N#2–N#3": 1.95, "N#2–Al#4": -0.31, "N#2–Al#5": -0.39}, "direction_of_N#2's_move": "53° from the c axis", "isotopes_in_r²SCAN": [{"change": "¹⁵N in place of ¹⁴N at N#2", "wavenumber_cm⁻¹": 1241, "shift_cm⁻¹": -21.8}, {"change": "¹⁵N in place of ¹⁴N at N#3", "wavenumber_cm⁻¹": 1243, "shift_cm⁻¹": -19.7}], "by_method_cm⁻¹": {"r²SCAN": 1263, "HSE06": 1332, "PBEsol": 1257, "RPBE": 1240}, "methods'_range_as_%_of_their_mean": 7.2}, {"r²SCAN_wavenumber_cm⁻¹": 1074, "degeneracy": 1, "lies": "20% above the host's phonon bands", "motion": "H#1 moves across its bond to N#2: a bend, or wag.", "shares_of_its_kinetic_energy": {"H#1": 0.92, "N#2": 0.04}, "moves_for_a_longest_of_1": {"H#1": "0.01 -0.64 -0.77", "N#2": "0.00 0.02 0.05"}, "direction_of_H#1's_move": "40° from the c axis", "isotopes_in_r²SCAN": [{"change": "D in place of H at H#1", "no_value": "It then mixes with other modes, or no longer counts as local."}, {"change": "¹⁵N in place of ¹⁴N at N#2", "wavenumber_cm⁻¹": 1072, "shift_cm⁻¹": -1.5}]}], "light_atoms_in_r²SCAN": [{"atom": "H#1", "neighbours_Å": {"N#2": 1.032}, "nearest_N_O_or_F_that_it_faces": "N#6, at 2.05 Å from it and 2.95 Å from N#2, with an angle of 145° at the H", "principal_axes": [{"axis": "-0.98 0.14 -0.12", "force_constant_eV/Å²": 35.0, "own_wavenumber_cm⁻¹": 3075, "quartiles_cm⁻¹": [3170, 3170, 3170]}, {"axis": "0.18 0.76 -0.63", "force_constant_eV/Å²": 8.05, "own_wavenumber_cm⁻¹": 1474, "quartiles_cm⁻¹": [1550, 1550, 1550]}, {"axis": "-0.01 0.64 0.77", "force_constant_eV/Å²": 4.06, "own_wavenumber_cm⁻¹": 1047, "quartiles_cm⁻¹": [1070, 1070, 1070]}], "harmonic_zero_point_energy_saved_by_D_meV": 99}, {"atom": "N#2", "neighbours_Å": {"H#1": 1.032, "N#3": 1.353, "Al#4": 1.896, "Al#5": 1.912}, "principal_axes": [{"axis": "-0.53 0.66 -0.54", "force_constant_eV/Å²": 51.1, "own_wavenumber_cm⁻¹": 996, "quartiles_cm⁻¹": [360, 530, 1260]}, {"axis": "0.85 0.47 -0.26", "force_constant_eV/Å²": 40.2, "own_wavenumber_cm⁻¹": 883, "quartiles_cm⁻¹": [320, 410, 580]}, {"axis": "-0.08 0.59 0.80", "force_constant_eV/Å²": 20.8, "own_wavenumber_cm⁻¹": 636, "quartiles_cm⁻¹": [470, 660, 710]}]}], "bonds_by_method_Å": {"H#1–N#2": {"r²SCAN": 1.032, "HSE06": 1.03, "PBEsol": 1.052, "RPBE": 1.041}, "H#1···N#6": {"r²SCAN": 2.052, "HSE06": 2.045, "PBEsol": 2.015, "RPBE": 2.038}}, "host_crystal": {"primitive_cell_Å": ["3.1071 0.0000 0.0000", "-1.5536 2.6908 0.0000", "0.0000 0.0000 4.9789"], "supercell_matrices": {"72 sites": [[-3, -1, -1], [3, 1, -1], [0, -3, 1]]}}, "run_times": ["r²SCAN relaxation, force constants and local modes, in VASP, in the small cell (74 atoms): 2,971 s on 16 vCPUs (Intel Xeon).", "HSE06 relaxation and displacements, in VASP, in the small cell (74 atoms): 1,380 s on 32 vCPUs (Intel Xeon).", "PBEsol relaxation and displacements, in VASP, in the small cell (74 atoms): 258 s on 16 vCPUs (AMD EPYC).", "RPBE relaxation and displacements, in VASP, in the small cell (74 atoms): 571 s on 16 vCPUs (AMD EPYC).", "r²SCAN single point at another spin, in VASP, in the small cell (74 atoms): 144 s on 16 vCPUs (AMD EPYC)."]}